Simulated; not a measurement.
{"formula": "Gd4Zr3O12", "space_group": "P1", "property": "refractive index and optical absorption", "method": {"name": "r²SCAN by independent particles, moved to HSE06's gap, without excitons, local fields, phonons or spin–orbit coupling", "program": "dft", "known_error": "We have no test on magnets, and in our tests on 54 other crystals with direct gaps over 1.2 eV, it missed the refractive index measured below the gap by 3% on average."}, "notes": ["In a magnet one shift for all transitions is crude, and those within an ion's own shell, which colour many such crystals, are missing. r²SCAN misplaces the f levels of Gd, so the transitions from or to them are unreliable.", "Coordinates of k are in the reciprocal axes of the conventional cell.", "The remaining notes are on the crystal's structure and ground state.", "The gap in r²SCAN is typically 20 to 30% too narrow, by our tests.", "r²SCAN can choose the wrong magnetic order, or give one to a crystal that really has none."], "caution": "The crystal's structure or ground state is in some doubt; see the notes after the results.", "values": {"refractive_index_at_long_wavelengths": 2.03, "electronic_permittivity": 4.11, "refractive_index_at_589_nm": 2.06, "refractive_index_at_589_nm_by_polarisation": {"at 58° from c": 2.03, "at 29° from a": 2.07, "at 33° from c": 2.08}, "birefringence_at_long_wavelengths": 0.041, "birefringence_at_589_nm": 0.044, "abbe_number": 43, "onset_of_direct_absorption_at_1_per_μm_eV": 5.92, "onset_above_band_gap_eV": 0.19, "onset_of_direct_absorption_at_10_per_μm_eV": 6.2, "direct_absorption_at_589_nm_per_μm": 0, "efficiency_of_an_ideal_solar_cell_0.5_μm_thick_by_direct_absorption_percent": 0.0}, "structure": {"cell": {"a": 6.436, "b": 6.451, "c": 6.45, "alpha": 98.64, "beta": 99.85, "gamma": 99.16}, "sites": [["Gd", "1a", 0, 0, 0], ["Gd", "1a", 0.0926, 0.558, 0.254], ["Gd", "1a", 0.5329, 0.3015, 0.1723], ["Gd", "1a", 0.6974, 0.8347, 0.4734], ["Zr", "1a", 0.2514, 0.0898, 0.5564], ["Zr", "1a", 0.3866, 0.6921, 0.8578], ["Zr", "1a", 0.7775, 0.3944, 0.7242], ["O", "1a", 0.0728, 0.6033, 0.895], ["O", "1a", 0.2147, 0.2568, 0.302], ["O", "1a", 0.322, 0.7774, 0.5518], ["O", "1a", 0.3385, 0.0048, 0.9349], ["O", "1a", 0.4441, 0.3763, 0.7714], ["O", "1a", 0.4631, 0.6404, 0.1716], ["O", "1a", 0.5698, 0.1387, 0.4783], ["O", "1a", 0.7074, 0.7452, 0.8079], ["O", "1a", 0.8141, 0.5067, 0.4468], ["O", "1a", 0.8194, 0.2851, 0.0212], ["O", "1a", 0.9794, 0.1396, 0.6794], ["O", "1a", 0.988, 0.8807, 0.3076]], "relaxed_in": "r²SCAN", "starting_structure": "a guess, made by putting other elements into another crystal's structure, and relaxing or resizing it with learned potentials"}, "ground_state": {"method": "r²SCAN", "program": "dft", "energy_above_hull_meV_per_atom": 10, "magnetic_order": "ferrimagnetic"}, "notes_on_the_results": {"notes": ["Every transition is moved up by 1.31 eV, which makes the least direct gap 5.87 eV, as in HSE06. The band gap in HSE06 is 5.73 eV, and without phonons nothing is absorbed between the two.", "The transition across r²SCAN's least direct gap, at a point near k = (−0.59, 0.33, 0.29), is weak: its Kane energy 2|p|²/m is 0.06 eV, as a mean over polarisations. The first transition at that point whose mean Kane energy is 1 eV or more lies 1.08 eV higher.", "The polarisations' onsets lie close together: their spread, from where one reaches 1 per μm to where all do, is 0.05 eV.", "Up to 13 eV, the mean ε₂, smoothed, has a peak of 5.9 at 10.1 eV.", "The onsets share the error of HSE06's gap. In our tests on crystals other than halides to which it gave 4 to 6 eV, HSE06 missed 14 measured band gaps by 0.4 eV on average, nearly always too narrow, and 28 edges of absorption by as much, either way.", "The remaining notes are on the crystal's structure and ground state.", "The crystal lies 10 meV per atom above another structure of this formula, one built by analogy with a form of Y₄Zr₃O₁₂, in space group P-1.", "Its opposed Gd moments are equal, as in an antiferromagnet, and it counts as ferrimagnetic only because no symmetry relates their sites."]}, "run_times": {"this_property": ["HSE06 single point with band energies (19 atoms, 3×3×3 k-mesh, bands at 4 k-points, spin-polarised): 81 s on 16 vCPUs (AMD EPYC).", "r²SCAN single point with independent-particle optics, 2 runs (19 atoms, 168 k-points, spin-polarised): 2.5 min (1 k-point for the optics, 99 empty bands) and 15 min (119 empty bands) on 16 vCPUs (AMD EPYC).", "Together these used 5.0 vCPU-hours."]}}